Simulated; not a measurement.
{"material": "P6₃/mmc Tb(0001) on Pmmn CrSBr(001)", "family": "metals on semiconductors and insulators", "design": {"substrate": "CrSBr", "film": "Tb", "fit": 1}, "method": "One abrupt interface between two stoichiometric slabs in vacuum, at 0 K, with the film strained to the substrate. Indices are on the axes of each space group's standard setting. Each crystal was relaxed beforehand in r²SCAN+rVV10 in VASP. The learned potential PET-MAD ranked its faces and endings, and with D3 chose the arrangement, and but for magnetic metals and some other magnets set the film's thinning and inner displacements and each slab's far face, which DFT holds as they are. r²SCAN+rVV10 in our DFT code (PAW, 480 eV, dipole correction) relaxed up to 6 Å on each side of the interface, and the same atoms of each slab alone, for up to three pairs of endings. The values are those of the pair with the highest work of separation less the cost of its two cuts, which is the potential's less what the bare slabs gain in DFT. Band edges are those of the unstrained bulk crystals in HSE06, plus any spin–orbit shift from r²SCAN in VASP, lined up by the atoms' potentials in each slab's middle, and followed to the interface along any field there.", "check_against_measurements": {"summary": "The barriers were compared with published measurements on 249 pairs, whatever face was measured and with a pair's two barriers related by its measured gap, and were 0.45 eV off for electrons and 0.53 for holes (root mean square), with the largest misses on wide gaps. Their differences between two substrates under one metal beat predicting none, though for electrons only narrowly without the gaps of over 5 eV, but those between two metals on one substrate didn't: they were 0.44 eV off against 0.38, though 70% of those measured at 0.2 eV or more had the right sign. The works were compared with those of 62 pairs, mostly from liquid drops on ceramics or glass and then raised by 28% (the median by which the solid metals' calculated surface energies exceed their liquids' measured surface tensions), and were 0.76 J/m² too high on average, most of all on nitrides, SiC and diamond, and their differences were worse than predicting none (1.04 against 0.54 J/m²). The dipole is unchecked. Where two metals' barriers were calculated to differ by 0.65 eV or more, the measured difference was typically a third of that, so a ranking of metals is the calculation's, and may not hold in real contacts. The 25 electron barriers that were calculated at 0.6 eV or less, with 1.5 eV or more for holes, were 0.5 eV too low on average. About a fifth of the library was added after this comparison: most of its magnets, ordered alloys and semimetals, every crystal of over 24 atoms, and those with Pr, Nd or a noble gas. Eleven electron barriers with those metals, seven of them Cr's, were then 0.77 eV off, or 0.43 without Cr on BN, which was 2.2 eV too low. Three more were stopped unfinished.", "properties": {"electron barrier": {"bar": "missed, with an error in a change of substrate of 0.63 eV, against a bar of 0.40 and 1.31 for predicting no change", "least_change_taken_as_resolved": "0.65 eV"}, "hole barrier": {"bar": "missed, with an error in a change of substrate of 0.80 eV, against a bar of 0.40 and 1.71 for predicting no change", "least_change_taken_as_resolved": "0.8 eV"}}, "failed": {"a barrier's change between two metals on one substrate": "an error of 0.44 eV, against a bar of 0.40 and 0.38 for predicting no change", "work of separation": "an error in a change of 1.04 J/m², against a bar of 0.45 and 0.54 for predicting no change"}}, "known_limit": "Against measurements of liquid metals on crystals with a gap, this method's works of separation did worse than predicting no change. They are those of ideal, clean faces, and can be many times the measured ones, above all on diamond, SiC and nitrides. Where our DFT code holds a lanthanide's 4f shell in the core, it uses pslibrary's PAW files with an added f projector. That projector was set by agreement with VASP, so a repeat in VASP isn't wholly independent.", "warnings": ["HSE06 can miss a magnet's gap by over 1 eV. It makes those of iron(III)'s and chromium(III)'s oxides too wide, and those of manganese(II)'s compounds too narrow.", "The 4f electrons of Tb are held in the core, as for a trivalent atom, by pslibrary's PAW files with an added f projector that was set by agreement with VASP.", "Nothing tests how far the two crystals would react in time, or whether this interface could be grown. Other faces, endings or oxygen contents can give very different values."], "caution": "Some of these results are doubtful; see the notes after them.", "substrate": {"formula": "CrSBr", "space_group": "Pmmn", "lattice_lengths_A": [3.525, 4.746, 7.974], "face": "(001)", "cells_in_the_ending": 1, "outer_planes_before_relaxing": "Br, Cr at 1.8 Å, S at 2.2 Å", "on_the_relaxed_bare_face": "each element's outermost atom lies at a depth of 0.0 Å for Br, 1.8 Å for Cr and 2.2 Å for S", "hse06_gap_eV": 1.73, "r2scan_rvv10_gap_without_spin_orbit_coupling_eV": 0.89, "spin_orbit_coupling_included": true, "bare_ionisation_energy_eV": 6.88, "bare_electron_affinity_eV": 5.14}, "film": {"formula": "Tb", "space_group": "P6_3/mmc", "lattice_lengths_A": [3.636, 3.636, 5.632], "face": "(0001)", "cells_in_the_ending": 1, "outer_planes_before_relaxing": "Tb, Tb at 2.8 Å", "note": "The lattice lengths are the unstrained crystal's, and the bare levels the strained film's.", "bare_work_function_eV": 3.38}, "fit": "6 cells of Tb(0001) on 4 of CrSBr(001), with [11-20] along [100], in 66.9 Å² and 102 atoms; the film is strained by +0.5% and −3.0% in the plane and +1.1% along its normal", "values": {"electron_barrier_eV": 0.34, "hole_barrier_eV": 1.39, "work_of_separation_J_per_m2": 1.74, "shortest_distance_across_A": 2.93, "interface_dipole_eV": -2.11}, "standard_errors": {"electron_barrier_eV": 0.2, "hole_barrier_eV": 0.2, "interface_dipole_eV": 0.2}, "definitions": {"electron_barrier_eV": "The substrate's conduction edge less the Fermi level.", "hole_barrier_eV": "The Fermi level less the substrate's valence edge.", "work_of_separation_J_per_m2": "The energy to part the interface into two relaxed slabs, with the film still strained.", "shortest_distance_across_A": "The shortest distance between an atom of the substrate and one of the film.", "interface_dipole_eV": "How far joining raises the film's levels against the substrate's, from where a common vacuum level puts them.", "standard_errors": "Rough allowances for tied endings, a field in a slab, charge in r²SCAN's bands or a semimetal's gap on the k-mesh. They aren't statistical, and leave out the method's own error."}, "search": ["the learned potential PET-MAD, with D3's dispersion, relaxed 32 placings, and has a work of separation of 0.58 J/m² for this one", "CrSBr ends, before relaxing and in one cell of its face, in Br, Cr at 1.8 Å, S at 2.2 Å", "Tb ends, before relaxing and in one cell of its face, in Tb, Tb at 2.8 Å", "the potential has no spin, and was given Al in place of Cr and Y in place of Tb", "in the search, magnetic CrSBr kept its bulk's structure throughout"], "other_endings": [], "bonding": "shortest distance across 2.93 Å (Tb–Br, the film's atom first); contacts within 1.17 times their covalent radii and 0.7 Å of both atoms' shortest: Tb–Br 17.9 per nm² at 2.93–3.00 Å", "magnetism": ["bulk CrSBr is ferromagnetic, with 3.1 µB on Cr and 3.0 µB for each formula unit, which came lowest from 7 collinear starts in VASP's r²SCAN before it was relaxed, though another nearly ties with it; longer and non-collinear orders weren't tried, and the real crystal's may differ", "in our DFT code's spheres, which differ from VASP's, its magnetic atoms nearest the interface have 3.1 µB on Cr, against 2.8 µB on Cr at the bare face; inside the slab they have 2.8 µB on Cr", "CrSBr's spin–orbit shifts are for one arbitrary direction of its spins", "with spins started as in the bulk, the joined cell has 69.5 µB, and its parts 72.0"], "moments_of_the_structures_atoms_bohr_magnetons": [-0.0, 2.78, -0.11, -0.11, 2.78, -0.0, -0.0, 2.78, -0.11, -0.11, 2.78, -0.0, -0.01, 2.94, -0.11, -0.08, 3.13, 0.01, -0.0, 2.78, -0.11, -0.11, 2.78, -0.0, -0.0, 2.78, -0.11, -0.11, 2.78, -0.0, -0.01, 2.92, -0.11, -0.08, 3.13, 0.0, -0.0, 2.78, -0.11, -0.11, 2.78, -0.0, -0.0, 2.78, -0.11, -0.11, 2.78, -0.0, -0.01, 2.94, -0.11, -0.08, 3.13, 0.01, -0.0, 2.78, -0.11, -0.11, 2.78, -0.0, -0.0, 2.78, -0.11, -0.11, 2.78, -0.0, -0.01, 2.92, -0.11, -0.08, 3.13, 0.0, -0.18, -0.18, 0.26, -0.17, -0.1, -0.19, -0.18, 0.25, -0.2, -0.14, -0.19, -0.19, 0.23, -0.17, -0.07, -0.18, -0.18, 0.26, -0.17, -0.1, -0.19, -0.18, 0.25, -0.2, -0.14, -0.19, -0.19, 0.23, -0.17, -0.07], "structure": {"cell_A": [[3.525, 0.0, 0.0], [0.0, 18.984, 0.0], [0.0, 0.0, 50.4]], "symbols": "Br Cr S S Cr Br Br Cr S S Cr Br Br Cr S S Cr Br Br Cr S S Cr Br Br Cr S S Cr Br Br Cr S S Cr Br Br Cr S S Cr Br Br Cr S S Cr Br Br Cr S S Cr Br Br Cr S S Cr Br Br Cr S S Cr Br Br Cr S S Cr Br Tb Tb Tb Tb Tb Tb Tb Tb Tb Tb Tb Tb Tb Tb Tb Tb Tb Tb Tb Tb Tb Tb Tb Tb Tb Tb Tb Tb Tb Tb", "substrate_atoms": 72, "positions_from_the_learned_potential_A": [[0.0, 2.37, 7.35], [1.76, 2.37, 9.13], [1.76, 0.0, 9.53], [0.0, 2.37, 10.74], [0.0, 0.0, 11.14], [1.76, 0.0, 12.92], [0.0, 2.37, 15.32], [1.76, 2.37, 17.1], [1.76, 0.0, 17.51], [0.0, 2.37, 18.71], [0.0, 0.0, 19.12], [1.76, 0.0, 20.9], [0.0, 2.37, 23.3], [1.76, 2.37, 25.08], [1.76, 0.0, 25.48], [0.0, 2.37, 26.69], [0.0, 0.0, 27.09], [1.76, 0.0, 28.87], [0.0, 7.12, 7.35], [1.76, 7.12, 9.13], [1.76, 4.75, 9.53], [0.0, 7.12, 10.74], [0.0, 4.75, 11.14], [1.76, 4.75, 12.92], [0.0, 7.12, 15.32], [1.76, 7.12, 17.1], [1.76, 4.75, 17.51], [0.0, 7.12, 18.71], [0.0, 4.75, 19.12], [1.76, 4.75, 20.9], [0.0, 7.12, 23.3], [1.76, 7.12, 25.08], [1.76, 4.75, 25.48], [0.0, 7.12, 26.69], [0.0, 4.75, 27.09], [1.76, 4.75, 28.87], [0.0, 11.86, 7.35], [1.76, 11.86, 9.13], [1.76, 9.49, 9.53], [0.0, 11.86, 10.74], [0.0, 9.49, 11.14], [1.76, 9.49, 12.92], [0.0, 11.86, 15.32], [1.76, 11.86, 17.1], [1.76, 9.49, 17.51], [0.0, 11.86, 18.71], [0.0, 9.49, 19.12], [1.76, 9.49, 20.9], [0.0, 11.86, 23.3], [1.76, 11.86, 25.08], [1.76, 9.49, 25.48], [0.0, 11.86, 26.69], [0.0, 9.49, 27.09], [1.76, 9.49, 28.87], [0.0, 16.61, 7.35], [1.76, 16.61, 9.13], [1.76, 14.24, 9.53], [0.0, 16.61, 10.74], [0.0, 14.24, 11.14], [1.76, 14.24, 12.92], [0.0, 16.61, 15.32], [1.76, 16.61, 17.1], [1.76, 14.24, 17.51], [0.0, 16.61, 18.71], [0.0, 14.24, 19.12], [1.76, 14.24, 20.9], [0.0, 16.61, 23.3], [1.76, 16.61, 25.08], [1.76, 14.24, 25.48], [0.0, 16.61, 26.69], [0.0, 14.24, 27.09], [1.76, 14.24, 28.87], [0.89, 7.16, 43.05], [2.65, 6.07, 40.29], [0.89, 7.16, 37.4], [2.65, 6.08, 34.48], [0.9, 7.18, 31.75], [2.65, 3.99, 43.05], [0.89, 2.91, 40.29], [2.65, 4.0, 37.4], [0.87, 2.91, 34.5], [2.6, 4.0, 31.71], [0.89, 0.83, 43.05], [2.65, 18.73, 40.29], [0.89, 0.84, 37.4], [2.67, 18.74, 34.48], [0.97, 0.84, 31.7], [2.65, 16.65, 43.05], [0.89, 15.56, 40.29], [2.65, 16.66, 37.4], [0.89, 15.57, 34.48], [2.64, 16.67, 31.75], [0.89, 13.49, 43.05], [2.65, 12.4, 40.29], [0.89, 13.49, 37.4], [2.66, 12.4, 34.5], [0.94, 13.49, 31.71], [2.65, 10.32, 43.05], [0.89, 9.24, 40.29], [2.65, 10.33, 37.4], [0.86, 9.24, 34.48], [2.57, 10.34, 31.69]], "relaxed_positions_A": [[0.0, 2.37, 7.35], [1.76, 2.37, 9.13], [1.76, 0.0, 9.53], [0.0, 2.37, 10.74], [0.0, 0.0, 11.14], [1.76, 0.0, 12.92], [0.0, 2.37, 15.32], [1.76, 2.37, 17.1], [1.76, 0.0, 17.51], [0.0, 2.37, 18.71], [0.0, 0.0, 19.12], [1.76, 0.0, 20.9], [0.0, 2.37, 23.3], [1.77, 2.38, 25.09], [1.74, 0.01, 25.32], [0.0, 2.38, 26.8], [-0.01, -0.0, 26.82], [2.51, -0.26, 29.39], [0.0, 7.12, 7.35], [1.76, 7.12, 9.13], [1.76, 4.75, 9.53], [0.0, 7.12, 10.74], [0.0, 4.75, 11.14], [1.76, 4.75, 12.92], [0.0, 7.12, 15.32], [1.76, 7.12, 17.1], [1.76, 4.75, 17.51], [0.0, 7.12, 18.71], [0.0, 4.75, 19.12], [1.76, 4.75, 20.9], [0.0, 7.12, 23.3], [1.74, 7.12, 25.07], [1.79, 4.75, 25.32], [-0.04, 7.12, 26.72], [0.02, 4.76, 26.82], [0.99, 5.05, 29.44], [0.0, 11.86, 7.35], [1.76, 11.86, 9.13], [1.76, 9.49, 9.53], [0.0, 11.86, 10.74], [0.0, 9.49, 11.14], [1.76, 9.49, 12.92], [0.0, 11.86, 15.32], [1.76, 11.86, 17.1], [1.76, 9.49, 17.51], [0.0, 11.86, 18.71], [0.0, 9.49, 19.12], [1.76, 9.49, 20.9], [0.0, 11.86, 23.3], [1.76, 11.87, 25.09], [1.79, 9.5, 25.32], [-0.0, 11.87, 26.8], [0.01, 9.49, 26.82], [1.02, 9.23, 29.39], [0.0, 16.61, 7.35], [1.76, 16.61, 9.13], [1.76, 14.24, 9.53], [0.0, 16.61, 10.74], [0.0, 14.24, 11.14], [1.76, 14.24, 12.92], [0.0, 16.61, 15.32], [1.76, 16.61, 17.1], [1.76, 14.24, 17.51], [0.0, 16.61, 18.71], [0.0, 14.24, 19.12], [1.76, 14.24, 20.9], [0.0, 16.61, 23.3], [1.78, 16.61, 25.07], [1.73, 14.24, 25.32], [0.04, 16.61, 26.72], [-0.02, 14.25, 26.82], [2.54, 14.54, 29.44], [0.88, 7.15, 42.84], [2.64, 6.06, 40.08], [0.88, 7.15, 37.19], [2.69, 6.04, 34.31], [0.98, 7.19, 31.54], [2.64, 3.98, 42.84], [0.88, 2.9, 40.08], [2.64, 3.99, 37.19], [0.94, 2.87, 34.33], [2.72, 3.99, 31.55], [0.88, 0.82, 42.84], [2.64, 18.72, 40.08], [0.88, 0.83, 37.19], [2.62, 18.71, 34.33], [0.77, 0.81, 31.49], [2.64, 16.64, 42.84], [0.88, 15.56, 40.08], [2.64, 16.65, 37.19], [0.83, 15.53, 34.31], [2.55, 16.68, 31.54], [0.88, 13.48, 42.84], [2.64, 12.39, 40.08], [0.88, 13.48, 37.19], [2.59, 12.36, 34.33], [0.81, 13.48, 31.55], [2.64, 10.31, 42.84], [0.88, 9.23, 40.08], [2.64, 10.32, 37.19], [0.91, 9.22, 34.33], [2.76, 10.3, 31.49]], "largest_force_eV_per_A": 0.128}, "notes_on_the_results": {"warnings": ["The Fermi level has reached r²SCAN's own conduction band, whose carriers hold it back, so the barriers are less sure. The edges are read just behind the relaxed atoms.", "Real CrSBr is an antiferromagnet, whose ferromagnetic layers alternate in direction.", "The crystals have begun to react or mix, and the values include that. These atoms have lost at least half of their shortest bonds to their own crystal, and are bonded to the other: 4 Br of CrSBr (from Cr to Tb).", "Relaxation hadn't settled in the joined cell (0.13 eV/Å)."]}, "run_times": ["structure search with the learned potential PET-MAD and D3 (102 atoms): 89 s on 16 vCPUs (AMD EPYC).", "r²SCAN+rVV10 potentials and edges of a bulk crystal in our DFT code (6 atoms): 9 s on 16 vCPUs (AMD EPYC).", "HSE06 band edges of a bulk crystal in our DFT code (6 atoms): 20 s on 16 vCPUs (Intel Xeon).", "r²SCAN+rVV10 relaxation of a slab in our DFT code, 3 runs (30 to 102 atoms): 21 to 4,847 s each on 16 vCPUs (AMD EPYC).", "r²SCAN+rVV10 relaxation of a slab in our DFT code (102 atoms): 14,978 s on 16 vCPUs (AMD EPYC).", "r²SCAN+rVV10 relaxation of a slab in our DFT code (102 atoms): 3,752 s on 60 vCPUs (Intel Xeon).", "r²SCAN+rVV10 single point of a slab in our DFT code (102 atoms): 889 s on 60 vCPUs (Intel Xeon).", "r²SCAN+rVV10 single point of a slab in our DFT code, 2 runs (30 to 72 atoms): 18 to 39 s each on 16 vCPUs (AMD EPYC)."]}